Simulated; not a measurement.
{"formula": "Na3SiS3", "space_group": "P2_1/c", "property": "relaxed structure and formation energy", "method": {"name": "r²SCAN", "program": "dft", "known_error": "On compounds other than oxides and halides in our tests, it missed measured formation enthalpies by 0.06 eV per atom and volumes by 1.6% on average. Its competing phases and elements may have used any of our builds. Put on one zero, their energies agreed within 0.13 meV per atom in nine of ten, but about one magnetic run in fifty ended in another state."}, "notes": ["A learned potential took the relaxation's first steps, and DFT finished it. No distortion of lower symmetry was looked for, except any that an order of spins or orbitals brings, so the crystal may be unstable against one.", "The hull is built from a list of measured and predicted phases of these elements, in the same method. Most of those were relaxed by a learned potential and then loosely by DFT, which in a few left the potential's cell as it was.", "A label such as Na1 counts that element's sites, in the structure's order.", "The formation energy is relative to bcc Na, diamond Si and orthorhombic S₈.", "Our list of phases has no other structure of this formula, so none was compared.", "The gap in r²SCAN is typically 20 to 30% too narrow, by our tests."], "values": {"formation_energy_eV_per_atom": -1.236, "energy_above_hull_meV_per_atom": 0, "cohesive_energy_eV_per_atom": 3.63, "band_gap_eV": 3.58, "gap_is_direct": false, "least_direct_gap_eV": 3.7, "density_g_per_cm3": 2.12, "volume_Å3_per_atom": 21.64, "magnetic_order": "none", "dimensions_of_bonding": 3, "is_polar": false, "nearest_neighbours_Å": {"Si–S": 2.13, "Na–S": 2.75}, "neighbours": {"Na1 and Na2": "6 S at 2.82 to 3.23 Å", "Na3": "5 S at 2.75 to 3.13 Å [1 more S at 3.64 Å]", "Si": "3 S (2 at 2.13 and 1 at 2.14 Å) and 1 Si at 2.34 Å [SiS₃, with angles of 111°]", "S1": "1 Si at 2.13 Å and 5 Na at 2.79 to 2.96 Å", "S2 and S3": "1 Si at 2.13 to 2.14 Å and 6 Na at 2.75 to 3.23 Å"}, "shortest_distances_of_other_pairs_Å": {"Na–Si": 3.25, "Na–Na": 3.39}, "lowest_mixture_of_other_formulas": [{"formula": "Na4SiS4", "space_group": "Pnma", "share_of_atoms": 0.964, "formation_energy_eV_per_atom": -1.27, "structure_is_by_analogy": true}, {"formula": "Si", "share_of_atoms": 0.036}], "energy_above_that_mixture_meV_per_atom": -11}, "structure": {"cell": {"a": 7.939, "b": 11.151, "c": 7.761, "beta": 118.13}, "sites": [["Na", "4e", 0.0006, 0.1692, 0.0169], ["Na", "4e", 0.2277, 0.5628, 0.222], ["Na", "4e", 0.4657, 0.2217, 0.7656], ["Si", "4e", 0.3413, 0.5088, 0.8778], ["S", "4e", 0.1714, 0.1172, 0.434], ["S", "4e", 0.2529, 0.6887, 0.8866], ["S", "4e", 0.3344, 0.028, 0.1056]], "relaxed_in": "r²SCAN", "before_relaxation": {"source": "a guess, made by putting other elements into another crystal's structure, and relaxing or resizing it with learned potentials", "space_group": "P2_1/c", "cell": {"a": 7.934, "b": 11.167, "c": 7.823, "beta": 118.81}, "sites": [["Na", "4e", 0.0015, 0.1722, 0.0193], ["Na", "4e", 0.2279, 0.5583, 0.2263], ["Na", "4e", 0.4719, 0.225, 0.7576], ["Si", "4e", 0.3402, 0.509, 0.8782], ["S", "4e", 0.1698, 0.1168, 0.4327], ["S", "4e", 0.2503, 0.6884, 0.8859], ["S", "4e", 0.3363, 0.0271, 0.109]]}}, "notes_on_the_results": {"notes": ["Through its 6 S, Na1 shares faces with 3 Na, edges with 4 Na and 2 Si, and corners with 11 Na (Na–S–Na 99 to 160°) and 2 Si. Through its 6 S, Na2 shares faces with 3 Na, edges with 4 Na and 1 Si, and corners with 11 Na (Na–S–Na 99 to 145°) and 4 Si. Through its 5 S, Na3 shares faces with 2 Na, edges with 3 Na and 1 Si, and corners with 12 Na (Na–S–Na 86 to 160°) and 3 Si. Through its 3 S, Si shares edges with 4 Na, and corners with 9 Na.", "No moments survive from a start with parallel spins.", "The band gap is indirect, from the zone-boundary point k = (0.5, 0, 0) to Γ. The least direct gap lies at Γ. Here k is in the reciprocal axes of the conventional cell."]}, "run_times": {"relaxation_and_ground_state": ["The learned potential PET-MAD, first guess at the structure, which DFT may not use (28 atoms): 14 s on 4 vCPUs (Intel Xeon).", "r²SCAN single point, 2 runs (28 atoms): 10 s (18 k-points, spin-polarised) and 21 s (90 k-points) on 16 vCPUs (Intel Xeon).", "r²SCAN relaxation (28 atoms, 18 k-points, 5 steps): 11 s on 16 vCPUs (Intel Xeon).", "r²SCAN single point with band energies, 2 runs (28 atoms, 18 k-points): 10 s (bands at 20 k-points) and 35 s (bands at 69 k-points) on 16 vCPUs (Intel Xeon).", "Together these used 24 vCPU-minutes."]}}